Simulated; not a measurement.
{"material": "R-3m Bi₂Te₃(0001) on Fdd2 Au₂O₃(010)", "family": "junctions of semiconductors and insulators", "design": {"substrate": "Au2O3", "film": "Bi2Te3", "fit": 1}, "method": "One abrupt interface between two stoichiometric slabs in vacuum, at 0 K, with the film strained to the substrate. Indices are on the axes of each space group's standard setting. Each crystal was relaxed beforehand in r²SCAN+rVV10 in VASP. The learned potential PET-MAD ranked its faces and endings, and with D3 chose the arrangement, and but for magnetic metals and some other magnets set the film's thinning and inner displacements and each slab's far face, which DFT holds as they are. r²SCAN+rVV10 in our DFT code (PAW, 480 eV, dipole correction) relaxed up to 6 Å on each side of the interface, and the same atoms of each slab alone, for up to three pairs of endings. The values are those of the pair with the highest work of separation less the cost of its two cuts, which is the potential's less what the bare slabs gain in DFT. Band edges are those of the unstrained bulk crystals in HSE06, plus any spin–orbit shift, lined up by the atoms' potentials in each slab's middle, and followed to the interface along any field there. The spin–orbit shifts of Bi₂Te₃ are HSE06's own, on that build. They're how far the whole zone's edges move, against the mean potential, when the coupling is turned on. The spin–orbit shifts of Au₂O₃ are from r²SCAN in VASP.", "check_against_measurements": {"summary": "The valence offsets were compared with published measurements on 103 pairs, whatever face was measured, and the conduction offsets on 40, many of them derived from measured gaps. They were 0.91 and 0.93 eV off (root mean square). Half of the valence offsets were within 0.38 eV, but 19 missed by over 1 eV, and the worst by 3.9 eV. Sorted afterwards, those with a face that is said to be made neutral by a partly filled plane, or with a warning of a field, did no better than predicting no change, and those with a gap of over 6 eV were about 1.2 eV off. The work and the dipole are unchecked. About a fifth of the library was added after this comparison: most of its magnets, ordered alloys and semimetals, every crystal of over 24 atoms, and those with Pr, Nd or a noble gas.", "properties": {"valence offset": {"bar": "missed, with a mean error in a change of 0.92 eV, against a bar of 0.35 and 1.76 for predicting no change", "least_change_taken_as_resolved": "0.95 eV"}, "conduction offset": {"bar": "missed, with a mean error in a change of 0.70 eV, against a bar of 0.35 and 1.42 for predicting no change", "least_change_taken_as_resolved": "0.95 eV"}}}, "known_limit": "Our DFT code often warns that a k-mesh, which is shifted off Γ, lacks the crystal's symmetry. For 107 bulk crystals with that warning, the HSE06 gaps were within 0.1 eV of VASP's. Its effect on the slabs is untested.", "warnings": ["Nothing tests how far the two crystals would react in time, or whether this interface could be grown. Other faces, endings or oxygen contents can give very different values."], "caution": "Some of these results are doubtful; see the notes after them.", "substrate": {"formula": "Au2O3", "space_group": "Fdd2", "lattice_lengths_A": [10.542, 12.862, 3.847], "face": "(010)", "cells_in_the_ending": 1, "outer_planes_before_relaxing": "O, Au at 0.5 Å, O at 1.1 Å, Au at 1.6 Å", "on_the_relaxed_bare_face": "each element's outermost atom lies at a depth of 0.0 Å for O and 0.5 Å for Au", "hse06_gap_eV": 2.47, "r2scan_rvv10_gap_without_spin_orbit_coupling_eV": 1.28, "spin_orbit_coupling_included": true, "bare_ionisation_energy_eV": 7.57, "bare_electron_affinity_eV": 5.09}, "film": {"formula": "Bi2Te3", "space_group": "R-3m", "lattice_lengths_A": [4.393, 4.393, 31.582], "face": "(0001)", "cells_in_the_ending": 1, "outer_planes_before_relaxing": "Te, Bi at 1.7 Å", "on_the_relaxed_bare_face": "each element's outermost atom lies at a depth of 0.0 Å for Te and 1.7 Å for Bi", "note": "The lattice lengths are the unstrained crystal's, and the bare levels the strained film's.", "hse06_gap_eV": 0.08, "r2scan_rvv10_gap_without_spin_orbit_coupling_eV": 0.72, "spin_orbit_coupling_included": true, "bare_ionisation_energy_eV": 5.24, "bare_electron_affinity_eV": 5.16}, "fit": "5 cells of Bi₂Te₃(0001) on 4 of Au₂O₃(010), with [10-10] along [001], in 81.1 Å² and 215 atoms; the film is strained by +1.1% and −4.0% in the plane and +1.8% along its normal", "values": {"valence_offset_eV": 0.72, "conduction_offset_eV": -1.67, "work_of_separation_J_per_m2": 0.91, "shortest_distance_across_A": 2.23, "interface_dipole_eV": -1.61, "alignment": "straddling (type I), with the lower conduction edge in Bi₂Te₃ and the higher valence edge in Bi₂Te₃"}, "standard_errors": {}, "definitions": {"valence_offset_eV": "The film's valence edge less the substrate's.", "conduction_offset_eV": "The film's conduction edge less the substrate's.", "work_of_separation_J_per_m2": "The energy to part the interface into two relaxed slabs, with the film still strained.", "shortest_distance_across_A": "The shortest distance between an atom of the substrate and one of the film.", "interface_dipole_eV": "How far joining raises the film's levels against the substrate's, from where a common vacuum level puts them."}, "search": ["the learned potential PET-MAD, with D3's dispersion, relaxed 32 placings, and has a work of separation of 0.98 J/m² for this one", "Au₂O₃ ends, before relaxing and in one cell of its face, in O, Au at 0.5 Å, O at 1.1 Å, Au at 1.6 Å", "Bi₂Te₃ ends, before relaxing and in one cell of its face, in Te, Bi at 1.7 Å"], "other_endings": [], "bonding": "shortest distance across 2.23 Å (Te–O, the film's atom first); contacts within 1.17 times their covalent radii and 0.7 Å of both atoms' shortest: Te–O 1.2 per nm² at 2.23 Å, Te–Au 4.9 per nm² at 2.61–2.75 Å", "structure": {"cell_A": [[7.694, 0.0, 0.0], [-3.847, 10.542, 0.0], [0.0, 0.0, 67.2]], "symbols": "O Au O Au O O Au O Au O O Au O Au O O Au O Au O O Au O Au O O Au O Au O O Au O Au O O Au O Au O O Au O Au O O Au O Au O O Au O Au O O Au O Au O O Au O Au O O Au O Au O O Au O Au O O Au O Au O O Au O Au O O Au O Au O O Au O Au O O Au O Au O O Au O Au O O Au O Au O O Au O Au O O Au O Au O O Au O Au O O Au O Au O O Au O Au O O Au O Au O Te Bi Te Bi Te Te Bi Te Bi Te Te Bi Te Bi Te Te Bi Te Bi Te Te Bi Te Bi Te Te Bi Te Bi Te Te Bi Te Bi Te Te Bi Te Bi Te Te Bi Te Bi Te Te Bi Te Bi Te Te Bi Te Bi Te Te Bi Te Bi Te Te Bi Te Bi Te Te Bi Te Bi Te Te Bi Te Bi Te", "substrate_atoms": 140, "positions_from_the_learned_potential_A": [[-0.83, 2.66, 7.46], [0.56, 1.39, 7.97], [-1.93, 10.54, 8.24], [-1.16, 3.85, 8.98], [1.33, 2.45, 9.6], [-1.47, 5.09, 10.61], [1.88, 1.24, 11.1], [-0.72, 2.63, 11.69], [1.9, 4.04, 12.26], [2.41, 0.19, 12.73], [1.44, 2.83, 13.83], [2.86, 1.4, 14.3], [0.26, 0.0, 14.89], [0.94, 3.87, 15.48], [-0.48, 2.44, 15.95], [0.48, 5.08, 17.05], [-0.02, 1.23, 17.52], [1.22, 2.64, 18.11], [-0.02, 4.04, 18.69], [0.48, 0.19, 19.17], [-0.48, 2.83, 20.26], [0.94, 1.4, 20.74], [2.18, 0.0, 21.32], [-0.98, 3.87, 21.91], [1.44, 2.44, 22.38], [-1.44, 5.08, 23.48], [1.89, 1.24, 23.96], [-0.71, 2.64, 24.53], [1.92, 4.02, 25.14], [2.38, 0.2, 25.63], [1.47, 2.82, 26.66], [2.79, 1.37, 27.26], [0.17, 0.09, 27.89], [0.66, 3.95, 28.38], [-0.7, 2.55, 28.77], [-2.75, 7.93, 7.46], [-1.36, 6.66, 7.97], [-0.0, 5.27, 8.24], [-3.08, 9.12, 8.98], [-0.6, 7.72, 9.6], [-3.39, 10.36, 10.61], [-0.05, 6.51, 11.1], [-2.64, 7.9, 11.69], [-0.03, 9.31, 12.26], [0.48, 5.46, 12.73], [-0.48, 8.1, 13.83], [0.94, 6.67, 14.3], [-1.66, 5.27, 14.89], [-0.98, 9.14, 15.48], [-2.4, 7.71, 15.95], [-1.44, 10.35, 17.05], [-1.94, 6.51, 17.52], [-0.7, 7.91, 18.11], [-1.94, 9.31, 18.69], [-1.44, 5.46, 19.17], [-2.4, 8.1, 20.26], [-0.98, 6.67, 20.74], [0.26, 5.27, 21.32], [-2.91, 9.14, 21.91], [-0.48, 7.71, 22.38], [-3.36, 10.35, 23.48], [-0.02, 6.51, 23.96], [-2.64, 7.9, 24.54], [-0.05, 9.32, 25.13], [0.5, 5.47, 25.62], [-0.59, 8.1, 26.63], [0.84, 6.72, 27.2], [-1.73, 5.21, 27.72], [-1.25, 8.98, 28.38], [-2.62, 7.57, 28.81], [3.02, 2.66, 7.46], [4.41, 1.39, 7.97], [1.92, 10.54, 8.24], [2.69, 3.85, 8.98], [5.17, 2.45, 9.6], [2.38, 5.09, 10.61], [5.72, 1.24, 11.1], [3.13, 2.63, 11.69], [5.74, 4.04, 12.26], [6.25, 0.19, 12.73], [5.29, 2.83, 13.83], [6.71, 1.4, 14.3], [4.11, 0.0, 14.89], [4.79, 3.87, 15.48], [3.37, 2.44, 15.95], [4.33, 5.08, 17.05], [3.83, 1.23, 17.52], [5.07, 2.64, 18.11], [3.83, 4.04, 18.69], [4.33, 0.19, 19.17], [3.37, 2.83, 20.26], [4.79, 1.4, 20.74], [6.03, 0.0, 21.32], [2.86, 3.87, 21.91], [5.29, 2.44, 22.38], [2.41, 5.08, 23.48], [5.75, 1.23, 23.95], [3.15, 2.63, 24.52], [5.72, 4.02, 25.09], [6.25, 0.19, 25.59], [5.17, 2.8, 26.59], [6.63, 1.46, 27.17], [0.04, 10.44, 27.99], [4.71, 3.81, 28.36], [3.37, 2.39, 28.89], [1.09, 7.93, 7.46], [2.49, 6.66, 7.97], [3.84, 5.27, 8.24], [0.76, 9.12, 8.98], [3.25, 7.72, 9.6], [0.46, 10.36, 10.61], [3.8, 6.51, 11.1], [1.21, 7.9, 11.69], [3.82, 9.31, 12.26], [4.33, 5.46, 12.73], [3.37, 8.1, 13.83], [4.79, 6.67, 14.3], [2.18, 5.27, 14.89], [2.86, 9.14, 15.48], [1.44, 7.71, 15.95], [2.41, 10.35, 17.05], [1.9, 6.51, 17.52], [3.15, 7.91, 18.11], [1.9, 9.31, 18.69], [2.41, 5.46, 19.17], [1.44, 8.1, 20.26], [2.86, 6.67, 20.74], [4.11, 5.27, 21.32], [0.94, 9.14, 21.91], [3.37, 7.71, 22.38], [0.48, 10.35, 23.48], [3.82, 6.51, 23.94], [1.2, 7.93, 24.55], [3.81, 9.3, 25.14], [4.29, 5.44, 25.55], [3.32, 8.12, 26.71], [4.67, 6.61, 27.16], [2.02, 5.36, 28.0], [2.68, 9.26, 28.37], [1.23, 7.87, 28.8], [4.55, 2.61, 59.74], [3.22, 4.72, 58.0], [1.88, 2.61, 55.91], [4.39, 2.6, 53.85], [3.07, 4.71, 52.1], [1.9, 2.61, 49.02], [0.59, 4.71, 47.27], [3.13, 4.71, 45.2], [1.82, 2.6, 43.13], [0.51, 4.71, 41.38], [3.18, 4.71, 38.31], [1.87, 2.61, 36.56], [4.41, 2.62, 34.66], [2.94, 4.68, 32.53], [1.72, 2.67, 30.61], [4.55, 6.83, 59.74], [3.22, 8.93, 58.0], [1.88, 6.82, 55.91], [4.39, 6.82, 53.85], [3.07, 8.93, 52.1], [1.9, 6.82, 49.02], [0.59, 8.93, 47.27], [3.13, 8.93, 45.2], [1.82, 6.82, 43.13], [0.51, 8.93, 41.38], [3.18, 8.93, 38.31], [1.87, 6.82, 36.56], [4.41, 6.82, 34.53], [2.89, 8.88, 32.35], [1.74, 6.69, 30.58], [0.7, 4.72, 59.74], [-0.62, 6.82, 58.0], [5.73, 4.72, 55.91], [0.54, 4.71, 53.85], [-0.77, 6.82, 52.1], [5.75, 4.71, 49.02], [4.44, 6.82, 47.27], [-0.72, 6.82, 45.2], [5.67, 4.71, 43.13], [4.36, 6.82, 41.38], [-0.66, 6.82, 38.31], [5.72, 4.71, 36.56], [0.4, 4.66, 34.51], [-0.73, 6.88, 32.42], [5.33, 4.74, 30.74], [0.7, 0.5, 59.74], [-0.62, 2.61, 58.0], [5.73, 0.5, 55.91], [0.54, 0.5, 53.85], [-0.77, 2.61, 52.1], [5.75, 0.5, 49.02], [4.44, 2.61, 47.27], [-0.72, 2.61, 45.2], [5.67, 0.5, 43.13], [4.36, 2.61, 41.38], [-0.66, 2.61, 38.31], [5.72, 0.5, 36.56], [0.57, 0.51, 34.43], [-0.83, 2.51, 32.19], [5.57, 0.3, 30.41], [0.7, 8.94, 59.74], [3.22, 0.5, 58.0], [-1.96, 8.93, 55.91], [0.54, 8.93, 53.85], [3.07, 0.5, 52.1], [-1.94, 8.93, 49.02], [0.59, 0.5, 47.27], [3.13, 0.5, 45.2], [-2.03, 8.93, 43.13], [0.51, 0.5, 41.38], [3.18, 0.5, 38.31], [-1.97, 8.93, 36.56], [0.53, 8.92, 34.42], [3.15, 0.67, 32.45], [-2.05, 9.17, 30.87]], "relaxed_positions_A": [[-0.83, 2.66, 7.46], [0.56, 1.39, 7.97], [-1.93, 10.54, 8.24], [-1.16, 3.85, 8.98], [1.33, 2.45, 9.6], [-1.47, 5.09, 10.61], [1.88, 1.24, 11.1], [-0.72, 2.63, 11.69], [1.9, 4.04, 12.26], [2.41, 0.19, 12.73], [1.44, 2.83, 13.83], [2.86, 1.4, 14.3], [0.26, 0.0, 14.89], [0.94, 3.87, 15.48], [-0.48, 2.44, 15.95], [0.48, 5.08, 17.05], [-0.02, 1.23, 17.52], [1.22, 2.64, 18.11], [-0.02, 4.04, 18.69], [0.48, 0.19, 19.17], [-0.48, 2.83, 20.26], [0.94, 1.4, 20.74], [2.18, 0.0, 21.32], [-0.98, 3.87, 21.91], [1.44, 2.44, 22.38], [-1.44, 5.08, 23.48], [1.89, 1.24, 23.96], [-0.71, 2.64, 24.52], [1.93, 4.03, 25.12], [2.4, 0.21, 25.63], [1.5, 2.83, 26.65], [2.82, 1.39, 27.26], [0.19, 0.09, 27.86], [0.73, 3.97, 28.35], [-0.64, 2.58, 28.75], [-2.75, 7.93, 7.46], [-1.36, 6.66, 7.97], [-0.0, 5.27, 8.24], [-3.08, 9.12, 8.98], [-0.6, 7.72, 9.6], [-3.39, 10.36, 10.61], [-0.05, 6.51, 11.1], [-2.64, 7.9, 11.69], [-0.03, 9.31, 12.26], [0.48, 5.46, 12.73], [-0.48, 8.1, 13.83], [0.94, 6.67, 14.3], [-1.66, 5.27, 14.89], [-0.98, 9.14, 15.48], [-2.4, 7.71, 15.95], [-1.44, 10.35, 17.05], [-1.94, 6.51, 17.52], [-0.7, 7.91, 18.11], [-1.94, 9.31, 18.69], [-1.44, 5.46, 19.17], [-2.4, 8.1, 20.26], [-0.98, 6.67, 20.74], [0.26, 5.27, 21.32], [-2.91, 9.14, 21.91], [-0.48, 7.71, 22.38], [-3.36, 10.35, 23.48], [-0.03, 6.51, 23.96], [-2.65, 7.91, 24.54], [-0.06, 9.33, 25.12], [0.51, 5.47, 25.6], [-0.58, 8.12, 26.62], [0.86, 6.74, 27.16], [-1.7, 5.25, 27.7], [-1.25, 9.0, 28.39], [-2.62, 7.59, 28.81], [3.02, 2.66, 7.46], [4.41, 1.39, 7.97], [1.92, 10.54, 8.24], [2.69, 3.85, 8.98], [5.17, 2.45, 9.6], [2.38, 5.09, 10.61], [5.72, 1.24, 11.1], [3.13, 2.63, 11.69], [5.74, 4.04, 12.26], [6.25, 0.19, 12.73], [5.29, 2.83, 13.83], [6.71, 1.4, 14.3], [4.11, 0.0, 14.89], [4.79, 3.87, 15.48], [3.37, 2.44, 15.95], [4.33, 5.08, 17.05], [3.83, 1.23, 17.52], [5.07, 2.64, 18.11], [3.83, 4.04, 18.69], [4.33, 0.19, 19.17], [3.37, 2.83, 20.26], [4.79, 1.4, 20.74], [6.03, 0.0, 21.32], [2.86, 3.87, 21.91], [5.29, 2.44, 22.38], [2.41, 5.08, 23.48], [5.75, 1.23, 23.95], [3.14, 2.64, 24.51], [5.72, 4.03, 25.09], [6.26, 0.21, 25.6], [5.2, 2.82, 26.6], [6.66, 1.48, 27.16], [0.05, 10.46, 27.99], [4.75, 3.84, 28.35], [3.42, 2.44, 28.87], [1.09, 7.93, 7.46], [2.49, 6.66, 7.97], [3.84, 5.27, 8.24], [0.76, 9.12, 8.98], [3.25, 7.72, 9.6], [0.46, 10.36, 10.61], [3.8, 6.51, 11.1], [1.21, 7.9, 11.69], [3.82, 9.31, 12.26], [4.33, 5.46, 12.73], [3.37, 8.1, 13.83], [4.79, 6.67, 14.3], [2.18, 5.27, 14.89], [2.86, 9.14, 15.48], [1.44, 7.71, 15.95], [2.41, 10.35, 17.05], [1.9, 6.51, 17.52], [3.15, 7.91, 18.11], [1.9, 9.31, 18.69], [2.41, 5.46, 19.17], [1.44, 8.1, 20.26], [2.86, 6.67, 20.74], [4.11, 5.27, 21.32], [0.94, 9.14, 21.91], [3.37, 7.71, 22.38], [0.48, 10.35, 23.48], [3.81, 6.51, 23.94], [1.19, 7.93, 24.54], [3.81, 9.31, 25.13], [4.31, 5.45, 25.56], [3.33, 8.13, 26.7], [4.69, 6.64, 27.16], [2.07, 5.38, 27.89], [2.7, 9.27, 28.35], [1.27, 7.87, 28.76], [4.49, 2.54, 59.76], [3.16, 4.64, 58.03], [1.82, 2.54, 55.93], [4.32, 2.53, 53.87], [3.01, 4.64, 52.12], [1.84, 2.54, 49.05], [0.53, 4.64, 47.3], [3.07, 4.64, 45.23], [1.76, 2.53, 43.15], [0.45, 4.64, 41.4], [3.12, 4.64, 38.33], [1.81, 2.53, 36.58], [4.37, 2.54, 34.69], [2.83, 4.62, 32.54], [1.68, 2.63, 30.56], [4.49, 6.76, 59.76], [3.16, 8.86, 58.03], [1.82, 6.75, 55.93], [4.32, 6.75, 53.87], [3.01, 8.86, 52.12], [1.84, 6.75, 49.05], [0.53, 8.86, 47.3], [3.07, 8.86, 45.23], [1.76, 6.75, 43.15], [0.45, 8.86, 41.4], [3.12, 8.86, 38.33], [1.81, 6.75, 36.58], [4.31, 6.76, 34.55], [2.82, 8.81, 32.23], [1.67, 6.58, 30.52], [0.64, 4.65, 59.76], [-0.69, 6.75, 58.03], [5.67, 4.64, 55.93], [0.48, 4.64, 53.87], [-0.83, 6.75, 52.12], [5.69, 4.64, 49.05], [4.38, 6.75, 47.3], [-0.78, 6.75, 45.23], [5.61, 4.64, 43.15], [4.3, 6.75, 41.4], [-0.72, 6.75, 38.33], [5.66, 4.64, 36.58], [0.32, 4.58, 34.49], [-0.74, 6.8, 32.45], [5.27, 4.73, 30.76], [0.64, 0.43, 59.76], [-0.69, 2.54, 58.03], [5.67, 0.43, 55.93], [0.48, 0.42, 53.87], [-0.83, 2.53, 52.12], [5.69, 0.43, 49.05], [4.38, 2.53, 47.3], [-0.78, 2.53, 45.23], [5.61, 0.42, 43.15], [4.3, 2.53, 41.4], [-0.72, 2.54, 38.33], [5.66, 0.43, 36.58], [0.52, 0.44, 34.36], [-0.89, 2.43, 32.08], [5.47, 0.25, 30.32], [0.64, 8.86, 59.76], [3.16, 0.43, 58.03], [-2.03, 8.86, 55.93], [0.48, 8.86, 53.87], [3.01, 0.43, 52.12], [-2.01, 8.86, 49.05], [0.53, 0.43, 47.3], [3.07, 0.43, 45.23], [-2.09, 8.86, 43.15], [0.45, 0.43, 41.4], [3.12, 0.43, 38.33], [-2.04, 8.86, 36.58], [0.49, 8.9, 34.37], [3.0, 0.6, 32.54], [-2.07, 9.08, 30.86]], "largest_force_eV_per_A": 0.051}, "notes_on_the_results": {"warnings": ["Alone, the slab of Au₂O₃ has states deep in its gap, as a face that isn't fully reconstructed does. Its bare levels, the dipole and the work may therefore be far from a real surface's, and so may the line-up where the crystals hardly bond.", "Spin–orbit coupling may close or invert Bi₂Te₃'s gap, so its edges may be out by a few tenths of an eV.", "The comparison with measurements had no search of the whole zone, and took every spin–orbit shift from r²SCAN, so it doesn't test how the edges of Bi₂Te₃ are found here."]}, "run_times": ["structure search with the learned potential PET-MAD and D3 (215 atoms): 548 s on 16 vCPUs (AMD EPYC).", "r²SCAN+rVV10 potentials and edges of a bulk crystal in our DFT code, 2 runs (5 to 10 atoms): 7 to 10 s each on 16 vCPUs (AMD EPYC).", "HSE06 band edges of a bulk crystal in our DFT code, 2 runs (5 to 10 atoms): 10 to 13 s each on 16 vCPUs (AMD EPYC).", "r²SCAN+rVV10 relaxation of a slab in our DFT code, 3 runs (75 to 215 atoms): 92 to 1,515 s each on 16 vCPUs (AMD EPYC, Intel Xeon).", "r²SCAN+rVV10 single point of a slab in our DFT code, 3 runs (75 to 215 atoms): 95 to 695 s each on 16 vCPUs (AMD EPYC, Intel Xeon).", "HSE06 band edges of Au₂O₃, at listed points and over the zone, in our DFT code (10 atoms): 18 s on 16 vCPUs (AMD EPYC).", "HSE06 band edges of Bi₂Te₃, at listed points and over the zone, in our DFT code (5 atoms): 14 s on 16 vCPUs (AMD EPYC).", "HSE06 band edges of Bi₂Te₃ over the zone, without and with spin–orbit coupling, each started from r²SCAN, in our DFT code (5 atoms): 174 s on 16 vCPUs (Intel Xeon)."]}